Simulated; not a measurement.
{"material": "P-4m2 InGaP₂(112) [zincblende (110)] on Cmc2₁ Bi₂GeO₅(110)", "family": "junctions of semiconductors and insulators", "design": {"substrate": "Bi2GeO5", "film": "InGaP2", "fit": 1}, "method": "One abrupt interface between two stoichiometric slabs in vacuum, at 0 K, with the film strained to the substrate. Indices are on the axes of each space group's standard setting. Each crystal was relaxed beforehand in r²SCAN+rVV10 in VASP. The learned potential PET-MAD ranked its faces and endings, and with D3 chose the arrangement, and but for magnetic metals and some other magnets set the film's thinning and inner displacements and each slab's far face, which DFT holds as they are. r²SCAN+rVV10 in our DFT code (PAW, 480 eV, dipole correction) relaxed up to 6 Å on each side of the interface, and the same atoms of each slab alone, for up to three pairs of endings. The values are those of the pair with the highest work of separation less the cost of its two cuts, which is the potential's less what the bare slabs gain in DFT. Band edges are those of the unstrained bulk crystals in HSE06, plus any spin–orbit shift, lined up by the atoms' potentials in each slab's middle, and followed to the interface along any field there. The spin–orbit shifts of Bi₂GeO₅ are HSE06's own, on that build. They're how far the whole zone's edges move, against the mean potential, when the coupling is turned on. The spin–orbit shifts of InGaP₂ are from r²SCAN in VASP.", "check_against_measurements": {"summary": "The valence offsets were compared with published measurements on 103 pairs, whatever face was measured, and the conduction offsets on 40, many of them derived from measured gaps. They were 0.91 and 0.93 eV off (root mean square). Half of the valence offsets were within 0.38 eV, but 19 missed by over 1 eV, and the worst by 3.9 eV. Sorted afterwards, those with a face that is said to be made neutral by a partly filled plane, or with a warning of a field, did no better than predicting no change, and those with a gap of over 6 eV were about 1.2 eV off. The work and the dipole are unchecked. About a fifth of the library was added after this comparison: most of its magnets, ordered alloys and semimetals, every crystal of over 24 atoms, and those with Pr, Nd or a noble gas.", "properties": {"valence offset": {"bar": "missed, with a mean error in a change of 0.92 eV, against a bar of 0.35 and 1.76 for predicting no change", "least_change_taken_as_resolved": "0.95 eV"}, "conduction offset": {"bar": "missed, with a mean error in a change of 0.70 eV, against a bar of 0.35 and 1.42 for predicting no change", "least_change_taken_as_resolved": "0.95 eV"}}}, "known_limit": "Our DFT code often warns that a k-mesh, which is shifted off Γ, lacks the crystal's symmetry. For 107 bulk crystals with that warning, the HSE06 gaps were within 0.1 eV of VASP's. Its effect on the slabs is untested.", "warnings": ["InGaP₂ is a small ordered cell, which stands for a crystal whose mixed atoms are usually disordered. Its gap and band edges may differ from a random one's by a few tenths of an eV.", "Nothing tests how far the two crystals would react in time, or whether this interface could be grown. Other faces, endings or oxygen contents can give very different values."], "caution": "Some of these results are doubtful; see the notes after them.", "substrate": {"formula": "Bi2GeO5", "space_group": "Cmc2_1", "lattice_lengths_A": [15.671, 5.484, 5.356], "face": "(110)", "cells_in_the_ending": 1, "outer_planes_before_relaxing": "BiO, O₃ at 1.0 Å, Ge at 1.3 Å, BiO at 1.8 Å", "on_the_relaxed_bare_face": "each element's outermost atom lies at a depth of 0.0 Å for Bi, 0.4 Å for O and 1.7 Å for Ge", "hse06_gap_eV": 3.43, "r2scan_rvv10_gap_without_spin_orbit_coupling_eV": 2.92, "spin_orbit_coupling_included": true, "bare_ionisation_energy_eV": 6.01, "bare_electron_affinity_eV": 2.58}, "film": {"formula": "InGaP2", "space_group": "P-4m2", "lattice_lengths_A": [3.985, 3.985, 5.709], "face": "(112)", "cells_in_the_ending": 1, "outer_planes_before_relaxing": "InGaP₂, InGaP₂ at 2.1 Å", "on_the_relaxed_bare_face": "each element's outermost atom lies at a depth of 0.0 Å for P, 0.6 Å for In and 0.7 Å for Ga", "note": "The lattice lengths are the unstrained crystal's, and the bare levels the strained film's.", "hse06_gap_eV": 1.78, "r2scan_rvv10_gap_without_spin_orbit_coupling_eV": 1.39, "spin_orbit_coupling_included": true, "bare_ionisation_energy_eV": 5.54, "bare_electron_affinity_eV": 3.76}, "fit": "1 cell of InGaP₂(112) on 1 of Bi₂GeO₅(110), in 44.5 Å² and 108 atoms; the film is strained by +3.5% and −5.0% in the plane and +1.4% along its normal", "values": {"valence_offset_eV": 2.21, "conduction_offset_eV": 0.56, "work_of_separation_J_per_m2": 1.29, "shortest_distance_across_A": 1.92, "interface_dipole_eV": 1.74, "alignment": "staggered (type II), with the lower conduction edge in Bi₂GeO₅ and the higher valence edge in InGaP₂"}, "standard_errors": {}, "definitions": {"valence_offset_eV": "The film's valence edge less the substrate's.", "conduction_offset_eV": "The film's conduction edge less the substrate's.", "work_of_separation_J_per_m2": "The energy to part the interface into two relaxed slabs, with the film still strained.", "shortest_distance_across_A": "The shortest distance between an atom of the substrate and one of the film.", "interface_dipole_eV": "How far joining raises the film's levels against the substrate's, from where a common vacuum level puts them."}, "search": ["the learned potential PET-MAD, with D3's dispersion, relaxed 32 placings, and has a work of separation of 1.28 J/m² for this one", "Bi₂GeO₅ ends, before relaxing and in one cell of its face, in BiO, O₃ at 1.0 Å, Ge at 1.3 Å, BiO at 1.8 Å", "InGaP₂ ends, before relaxing and in one cell of its face, in InGaP₂, InGaP₂ at 2.1 Å", "InGaP₂'s indices are on its ordered cell's axes, and its (112) is the (110) face of its parent zincblende"], "other_endings": [], "bonding": "shortest distance across 1.92 Å (Ga–O, the film's atom first); contacts within 1.17 times their covalent radii and 0.7 Å of both atoms' shortest: Ga–O 2.2 per nm² at 1.92 Å, In–O 2.2 per nm² at 2.15 Å, P–Bi 2.2 per nm² at 2.56 Å", "structure": {"cell_A": [[5.356, 0.0, 0.0], [0.0, 8.301, 0.0], [0.0, 0.0, 56.0]], "symbols": "Bi O O O O Ge Bi O O Bi Ge O O O O Bi Bi O O O O Ge Bi O O Bi Ge O O O O Bi Bi O O O O Ge Bi O O Bi Ge O O O O Bi Bi O O O O Ge Bi O O Bi Ge O O O O Bi P In Ga P P In Ga P P In Ga P P In Ga P P In Ga P P In Ga P P In Ga P P In Ga P P In Ga P P In Ga P P In Ga P", "substrate_atoms": 64, "positions_from_the_learned_potential_A": [[4.97, 4.07, 6.91], [3.48, 5.55, 7.28], [3.79, 2.5, 7.49], [0.7, 3.33, 8.52], [3.19, 8.28, 8.59], [2.99, 6.58, 8.59], [5.09, 1.25, 8.71], [1.25, 6.26, 8.9], [3.91, 5.92, 9.99], [2.48, 3.51, 9.98], [0.28, 6.04, 10.39], [0.79, 4.55, 11.08], [4.15, 1.88, 10.51], [1.45, 1.79, 10.71], [0.46, 7.4, 11.44], [2.66, 0.08, 11.57], [5.35, 2.53, 12.25], [3.13, 3.69, 12.29], [4.14, 0.83, 13.14], [1.46, 0.8, 13.24], [3.13, 6.56, 13.29], [2.84, 4.87, 13.52], [0.02, 7.51, 13.93], [1.13, 4.69, 14.03], [3.81, 4.37, 14.96], [2.69, 1.54, 15.05], [0.17, 4.19, 15.46], [0.45, 2.5, 15.69], [4.14, 8.26, 15.74], [1.46, 8.22, 15.84], [0.45, 5.37, 16.7], [2.69, 6.51, 16.79], [0.02, 0.73, 17.37], [3.13, 1.88, 17.46], [4.14, 7.32, 18.32], [1.46, 7.29, 18.42], [3.13, 4.75, 18.47], [2.84, 3.06, 18.7], [0.02, 5.7, 19.11], [1.13, 2.88, 19.2], [3.81, 2.55, 20.13], [2.69, 8.03, 20.23], [0.17, 2.38, 20.64], [0.45, 0.69, 20.87], [4.14, 6.45, 20.92], [1.46, 6.41, 21.02], [0.47, 3.52, 21.9], [2.7, 4.71, 21.95], [0.02, 7.2, 22.55], [3.15, 8.26, 22.68], [4.19, 5.49, 23.41], [1.57, 5.35, 23.72], [3.28, 2.86, 23.42], [2.88, 1.23, 23.8], [5.28, 3.87, 24.21], [1.16, 1.2, 24.3], [3.86, 0.91, 25.28], [2.59, 6.24, 25.56], [0.2, 0.46, 25.62], [0.4, 7.07, 25.55], [3.99, 4.51, 26.04], [1.45, 4.85, 26.86], [0.64, 1.28, 27.09], [2.53, 2.97, 26.65], [3.72, 6.8, 49.09], [4.75, 0.73, 48.48], [4.74, 4.81, 48.39], [3.52, 2.89, 48.95], [1.12, 4.76, 46.83], [2.45, 6.93, 46.87], [2.46, 2.78, 46.81], [1.14, 0.8, 46.68], [3.8, 2.71, 44.83], [5.1, 4.89, 44.71], [5.13, 0.72, 44.72], [3.77, 7.05, 44.68], [1.13, 0.65, 42.79], [2.44, 2.82, 42.71], [2.47, 6.97, 42.71], [1.13, 4.99, 42.63], [3.81, 6.9, 40.75], [5.12, 0.77, 40.68], [5.15, 4.92, 40.67], [3.81, 2.95, 40.6], [1.13, 4.86, 38.72], [2.44, 7.03, 38.64], [2.47, 2.88, 38.64], [1.13, 0.9, 38.56], [3.81, 2.81, 36.69], [5.12, 4.98, 36.61], [5.15, 0.83, 36.61], [3.81, 7.15, 36.53], [1.13, 0.76, 34.66], [2.44, 2.93, 34.58], [2.47, 7.08, 34.57], [1.13, 5.1, 34.5], [3.8, 7.01, 32.63], [5.12, 0.86, 32.54], [5.16, 5.06, 32.52], [3.84, 3.06, 32.51], [1.05, 4.98, 30.5], [2.52, 7.05, 30.44], [2.39, 3.05, 30.64], [1.22, 0.97, 30.49], [3.87, 2.96, 28.83], [5.14, 5.16, 28.16], [5.06, 0.89, 28.71], [3.77, 7.28, 28.26]], "relaxed_positions_A": [[4.97, 4.07, 6.91], [3.48, 5.55, 7.28], [3.79, 2.5, 7.49], [0.7, 3.33, 8.52], [3.19, 8.28, 8.59], [2.99, 6.58, 8.59], [5.09, 1.25, 8.71], [1.25, 6.26, 8.9], [3.91, 5.92, 9.99], [2.48, 3.51, 9.98], [0.28, 6.04, 10.39], [0.79, 4.55, 11.08], [4.15, 1.88, 10.51], [1.45, 1.79, 10.71], [0.46, 7.4, 11.44], [2.66, 0.08, 11.57], [5.35, 2.53, 12.25], [3.13, 3.69, 12.29], [4.14, 0.83, 13.14], [1.46, 0.8, 13.24], [3.13, 6.56, 13.29], [2.84, 4.87, 13.52], [0.02, 7.51, 13.93], [1.13, 4.69, 14.03], [3.81, 4.37, 14.96], [2.69, 1.54, 15.05], [0.17, 4.19, 15.46], [0.45, 2.5, 15.69], [4.14, 8.26, 15.74], [1.46, 8.22, 15.84], [0.45, 5.37, 16.7], [2.69, 6.51, 16.79], [0.02, 0.73, 17.37], [3.13, 1.88, 17.46], [4.14, 7.32, 18.32], [1.46, 7.29, 18.42], [3.13, 4.75, 18.47], [2.84, 3.06, 18.7], [0.02, 5.7, 19.11], [1.13, 2.88, 19.2], [3.81, 2.55, 20.13], [2.69, 8.03, 20.23], [0.17, 2.38, 20.64], [0.45, 0.69, 20.87], [4.14, 6.45, 20.92], [1.46, 6.41, 21.02], [0.46, 3.54, 21.88], [2.7, 4.72, 21.95], [0.03, 7.19, 22.56], [3.14, 8.27, 22.65], [4.19, 5.49, 23.4], [1.55, 5.37, 23.69], [3.29, 2.86, 23.4], [2.88, 1.23, 23.78], [5.29, 3.88, 24.21], [1.17, 1.19, 24.3], [3.87, 0.9, 25.25], [2.61, 6.25, 25.57], [0.21, 0.46, 25.63], [0.39, 7.06, 25.55], [4.0, 4.51, 26.02], [1.45, 4.85, 26.84], [0.63, 1.31, 27.08], [2.54, 2.98, 26.63], [3.71, 6.82, 49.12], [4.75, 0.75, 48.5], [4.74, 4.82, 48.41], [3.51, 2.9, 48.97], [1.12, 4.77, 46.85], [2.44, 6.94, 46.89], [2.45, 2.79, 46.84], [1.13, 0.81, 46.7], [3.8, 2.72, 44.85], [5.09, 4.91, 44.73], [5.12, 0.73, 44.74], [3.77, 7.06, 44.7], [1.13, 0.67, 42.81], [2.43, 2.84, 42.73], [2.46, 6.99, 42.73], [1.13, 5.01, 42.65], [3.8, 6.92, 40.78], [5.11, 0.79, 40.7], [5.14, 4.94, 40.7], [3.8, 2.96, 40.62], [1.13, 4.87, 38.74], [2.43, 7.04, 38.66], [2.46, 2.89, 38.66], [1.13, 0.91, 38.58], [3.8, 2.82, 36.71], [5.11, 4.99, 36.63], [5.14, 0.84, 36.63], [3.8, 7.17, 36.55], [1.13, 0.77, 34.68], [2.43, 2.95, 34.6], [2.46, 7.1, 34.6], [1.13, 5.12, 34.52], [3.79, 7.02, 32.63], [5.12, 0.87, 32.56], [5.15, 5.07, 32.54], [3.83, 3.07, 32.52], [1.05, 4.99, 30.51], [2.52, 7.06, 30.45], [2.39, 3.05, 30.66], [1.21, 0.97, 30.49], [3.86, 2.97, 28.83], [5.16, 5.16, 28.19], [5.05, 0.9, 28.71], [3.77, 7.28, 28.25]], "largest_force_eV_per_A": 0.057}, "notes_on_the_results": {"warnings": ["The comparison with measurements had no search of the whole zone, and took every spin–orbit shift from r²SCAN, so it doesn't test how the edges of Bi₂GeO₅ are found here."]}, "run_times": ["structure search with the learned potential PET-MAD and D3 (108 atoms): 368 s on 16 vCPUs (AMD EPYC).", "r²SCAN+rVV10 potentials and edges of a bulk crystal in our DFT code, 2 runs (4 to 16 atoms): 5 to 19 s each on 16 vCPUs (AMD EPYC).", "HSE06 band edges of a bulk crystal in our DFT code, 2 runs (4 to 16 atoms): 8 to 34 s each on 16 vCPUs (AMD EPYC, Intel Xeon).", "r²SCAN+rVV10 relaxation of a slab in our DFT code, 3 runs (44 to 108 atoms): 44 to 196 s each on 16 vCPUs (AMD EPYC).", "r²SCAN+rVV10 single point of a slab in our DFT code, 3 runs (44 to 108 atoms): 44 to 195 s each on 16 vCPUs (Intel Xeon).", "HSE06 band edges of Bi₂GeO₅, at listed points and over the zone, in our DFT code (16 atoms): 24 s on 16 vCPUs (Intel Xeon).", "HSE06 band edges of Bi₂GeO₅ over the zone, without and with spin–orbit coupling, each started from r²SCAN, in our DFT code (16 atoms): 368 s on 16 vCPUs (Intel Xeon).", "HSE06 band edges of InGaP₂, at listed points and over the zone, in our DFT code (4 atoms): 10 s on 16 vCPUs (Intel Xeon)."]}